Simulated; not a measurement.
{"formula": "NiRuP4", "space_group": "P2/m", "property": "plasma frequency and Fermi velocity", "method": {"name": "r²SCAN", "program": "The DFT code and BoltzTraP2 26.3.1", "known_error": "In our tests on 28 metals, its plasma frequencies missed the measured ones by 13% in the median and were mostly too high, most of all in the magnets Fe and FeSn, at 1.7 and 2.6 times the measured."}, "notes": ["BoltzTraP2 interpolated the bands from 645 irreducible k-points. The sums over the Fermi surface are at 300 K, without spin–orbit coupling. The plasma frequency is Drude's, unscreened. All electrons are taken to have one mean free path λ, which isn't calculated. Correlations that make electrons heavier are left out.", "These are the figures of the magnetic order that is given, and can change much with that order."], "caution": "The crystal's structure or ground state is in some doubt; see the notes after the results.", "structure": {"cell": {"a": 4.844, "b": 3.1, "c": 5.71, "beta": 90.04}, "sites": [["Ni", "1a", 0, 0, 0], ["Ru", "1h", 0.5, 0.5, 0.5], ["P", "2m", 0.1663, 0, 0.6303], ["P", "2n", 0.3187, 0.5, 0.1198]], "relaxed_in": "r²SCAN", "starting_structure": "a guess, made by putting other elements into a structure that a learned potential had relaxed, and scaling its cell"}, "values": {"plasma_frequency_eV": 2.94, "rms_fermi_velocity_1e5_m_per_s": 3.92, "resistivity_times_mean_free_path_1e-16_ohm_m2": 26.5, "lowest_plasma_frequency_eV": 2.41, "highest_plasma_frequency_eV": 3.41, "resistivity_times_mean_free_path_along_best_axis_1e-16_ohm_m2": 22.2, "resistivity_times_mean_free_path_along_worst_axis_1e-16_ohm_m2": 36.5, "spin_polarisation_of_current_percent": 21}, "ground_state": {"method": "r²SCAN", "program": "dft", "energy_above_hull_meV_per_atom": 65, "magnetic_order": "ferromagnetic"}, "notes_on_the_results": {"notes": ["The plasma frequency is 3.41 eV along b, 2.91 at 7° from a and 2.41 at 7° from the normal to the ab plane, with a root mean square of 2.94.", "The resistivity times λ is 22.2 × 10⁻¹⁶ Ω m² along b, 24.5 at 19° from a and 36.5 at 19° from the normal to the ab plane, with a harmonic mean of 26.5.", "The mean plasma frequency is 2.29 eV for the majority spin and 1.84 eV for the minority spin, which add in squares. In these sums the two spins have 0.25 and 0.05 states per eV and atom, with root-mean-square velocities of 3.37 and 5.83 × 10⁵ m/s. With one relaxation time, the current's spin polarisation is 21%, in favour of the majority spin.", "The remaining notes are on the crystal's structure and ground state.", "DFT often gives a metal weak moments that the real one lacks, so this one's may not be real."]}, "run_times": {"this_property": ["r²SCAN single point with band energies, 3 runs (6 atoms, 924 k-points, spin-polarised): from 12 s (bands at 645 k-points) to 16 s (bands at 320 k-points) on 16 vCPUs, summing to 43 s.", "BoltzTraP2, band interpolation and Boltzmann transport, 2 runs (6 atoms): 9 s (7 bands, 231 irreducible k-points) and 10 s (8 bands, 645 irreducible k-points) on 4 vCPUs (AMD EPYC).", "Together these used 13 vCPU-minutes."]}}